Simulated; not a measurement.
{"formula": "Cs2NaYAt6", "space_group": "Fm-3m", "property": "Bader charges", "method": {"name": "r²SCAN+rVV10, with Bader's analysis of the density", "program": "our DFT code", "known_error": "In our tests on over 100 crystals, our DFT code's and VASP's mean charges of an element differed by 0.01 e in the median, and by about 0.3 e at most, in perchlorates, where our DFT code's match a calculation with all the electrons."}, "notes": ["A Bader charge is not an oxidation state: in a salt it's usually smaller, and in an alloy it also counts how the atoms share the space.", "Our own script averages the atoms' charges, and gives any maximum of the density on a bond between two like atoms of a non-metal or metalloid to those atoms.", "The values leave out spin–orbit coupling.", "The remaining notes are on the crystal's structure and ground state.", "Nearly all the compounds of At from which the hull is built are copies of like elements' compounds, so a missing competing phase is likelier than usual.", "Spin–orbit coupling, left out unless a result names it, is strong in At. In our r²SCAN tests it raised four astatides' formation energies by 0.2 eV per At atom, lowered KAtF₄'s by as much, and narrowed the astatides' gaps by up to 0.9 eV.", "The gap in r²SCAN+rVV10 is typically 20 to 30% too narrow, by our tests.", "With spin–orbit coupling a gap in r²SCAN+rVV10 is usually too narrow, so it needn't be nearer the real one than the gap without."], "values": {"mean_charges_e": {"Cs": 0.85, "Na": 0.85, "Y": 1.9, "At": -0.74}, "mean_basin_volumes_Å3": {"Cs": 45.8, "Na": 9.6, "Y": 16.3, "At": 60.2}}, "structure": {"cell": {"a": 12.436}, "sites": [["Cs", "8c", 0.25, 0.25, 0.25], ["Na", "4a", 0, 0, 0], ["Y", "4b", 0.5, 0.5, 0.5], ["At", "24e", 0.2522, 0, 0]], "relaxed_in": "r²SCAN+rVV10", "starting_structure": "a guess, made by putting other elements into another crystal's structure, with its cell estimated from like compounds, by learned potentials and a fit to DFT's volumes"}, "ground_state": {"method": "r²SCAN+rVV10", "program": "our DFT code", "energy_above_hull_meV_per_atom": 24, "magnetic_order": "none"}, "run_times": {"this_property": ["Our DFT code, r²SCAN+rVV10 single point with Bader charges (10 atoms, 5×5×5 k-mesh): 40 s on 4 vCPUs (Intel Xeon)."]}}